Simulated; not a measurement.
{"series": "Adsorption of BCl3 on H-ended Si", "what_changes": "the face", "about": "These values are gathered from the members' own records, and the series may have further members that aren't given here. A pair of members is compared in the methods that have both. The methods disagree on it if two put it in opposite orders, each by more than any stated margin, and it's otherwise too close to tell if one is within that margin. Signs are counted likewise. A percentage is null where the mean size is within the margin. Agreement between methods doesn't show that they're right.", "quantities": [{"quantity": "adsorption energy, in eV", "methods_and_checks": ["Plane-wave PAW DFT, with one adsorbate in a periodic slab's cell. A learned potential proposed the poses, r²SCAN+rVV10 relaxed the best, and the other functionals took its lowest structure, which they relaxed again on metals and left as it was elsewhere, so another form may be lower in them. Each value is for the lowest structure found in which the adsorbate stays whole, counted from the clean slab and the free adsorbate, and is negative for binding. A member that reacted in every start, or in effect in its lowest structure, is missing. Reactions weren't searched for and no barrier was calculated, so a member with no remark on a lower product may be only metastable too. Members can also differ in their cell, as each one's coverage shows, and unlike surfaces in their slab's thickness and in how fully they're ended."], "members": [{"member": "Si(100)-(2×1), with one H on each dimer atom", "note": "0.8 per nm²; no bond to the surface; its class is unchecked against measurements", "r²SCAN+rVV10": -0.26, "rev-vdW-DF2": -0.26, "RPBE-D3": -0.25, "HSE06-D3": -0.36, "ωB97M-V": -0.33}, {"member": "Si(110), with one H on each top Si atom", "note": "0.8 per nm²; no bond to the surface; its class is unchecked against measurements", "r²SCAN+rVV10": -0.28, "rev-vdW-DF2": -0.28, "RPBE-D3": -0.27, "HSE06-D3": -0.36, "ωB97M-V": -0.34}, {"member": "Si(111), with one H on each top Si atom", "note": "0.9 per nm²; no bond to the surface; its class is unchecked against measurements", "r²SCAN+rVV10": -0.24, "rev-vdW-DF2": -0.26, "RPBE-D3": -0.25, "HSE06-D3": -0.35, "ωB97M-V": -0.31}], "agreement": {"margin": 0.05, "all methods": {"on_each_member's_sign": {"agree": 3, "disagree": 0}, "on_each_pair's_order": {"agree": 0, "disagree": 0, "too_close_to_tell": 3}}, "rev-vdW-DF2 against r²SCAN+rVV10": {"on_each_member's_sign": {"agree": 3, "disagree": 0}, "on_each_pair's_order": {"agree": 0, "disagree": 0, "too_close_to_tell": 3}, "mean_difference": -0.00667, "mean_absolute_difference_as_percent_of_the_mean_size": 2.6, "mean_absolute_difference_in_changes_between_members_as_percent_of_their_mean_size": null}, "RPBE-D3 against r²SCAN+rVV10": {"on_each_member's_sign": {"agree": 3, "disagree": 0}, "on_each_pair's_order": {"agree": 0, "disagree": 0, "too_close_to_tell": 3}, "mean_difference": 0.00333, "mean_absolute_difference_as_percent_of_the_mean_size": 3.8, "mean_absolute_difference_in_changes_between_members_as_percent_of_their_mean_size": null}, "HSE06-D3 against r²SCAN+rVV10": {"on_each_member's_sign": {"agree": 3, "disagree": 0}, "on_each_pair's_order": {"agree": 0, "disagree": 0, "too_close_to_tell": 3}, "mean_difference": -0.0967, "mean_absolute_difference_as_percent_of_the_mean_size": 37.2, "mean_absolute_difference_in_changes_between_members_as_percent_of_their_mean_size": null}, "ωB97M-V against r²SCAN+rVV10": {"on_each_member's_sign": {"agree": 3, "disagree": 0}, "on_each_pair's_order": {"agree": 0, "disagree": 0, "too_close_to_tell": 3}, "mean_difference": -0.0667, "mean_absolute_difference_as_percent_of_the_mean_size": 25.6, "mean_absolute_difference_in_changes_between_members_as_percent_of_their_mean_size": null}}}]}